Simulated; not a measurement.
{"formula": "Bi2CrO6", "space_group": "Aea2", "property": "Raman spectrum", "method": {"name": "harmonic modes at Γ, from force constants, Born charges and Raman tensors by perturbation theory in r²SCAN, with Placzek's formula for a powder's areas at 532 nm and 300 K, off resonance", "program": "The DFT code, with our own scripts for the modes, their symmetries and their areas", "known_error": "In our tests on 40 insulators, half of 110 measured Raman lines were met within 1.4%, and nine in ten within 7%; the line of largest area was the one that is measured strongest in 8 of 10 crystals (whose spectra we took from memory), and no efficiency was set against a measured one."}, "notes": ["Strongest means of largest area. Widths aren't calculated, and a narrow line may stand taller.", "Only a few kinds of bond are examined in naming a mode's motion, so it may also stretch others.", "The vibrations are calculated without spin–orbit coupling, which can shift them with such heavy atoms.", "Stability away from Γ wasn't calculated.", "The remaining notes are on the crystal's structure and ground state.", "The gap in r²SCAN is typically 20 to 30% too narrow, by our tests."], "caution": "Some of these results are doubtful; see the notes after them.", "structure": {"cell": {"a": 5.766, "b": 15.079, "c": 5.73}, "sites": [["Bi", "8b", 0.0161, 0.1693, 0], ["Cr", "4a", 0, 0, 0.5092], ["O", "8b", 0.1426, 0.0769, 0.6622], ["O", "8b", 0.1708, 0.4399, 0.8475], ["O", "8b", 0.2296, 0.248, 0.2776]], "relaxed_in": "r²SCAN", "starting_structure": "a guess, made by putting other elements into another crystal's structure, and relaxing or resizing it with learned potentials"}, "values": {"lines_allowed_by_symmetry": 51, "strongest_line_cm-1": 888, "strongest_line_percent_of_area": 22, "strongest_line_efficiency_1e-9_per_cm_per_sr": 2200, "total_efficiency_1e-9_per_cm_per_sr": 9900, "lines": [{"frequency_cm-1": 39, "symmetry": "A1", "area_percent_of_strongest": null, "kinetic_energy_and_motion": "Bi 76%, O 23%"}, {"frequency_cm-1": 44, "symmetry": "B1", "area_percent_of_strongest": null, "kinetic_energy_and_motion": "O 53%, Bi 46%"}, {"frequency_cm-1": 47, "symmetry": "A2", "area_percent_of_strongest": null, "kinetic_energy_and_motion": "Bi 91%"}, {"frequency_cm-1": 51, "symmetry": "B2", "area_percent_of_strongest": 20, "kinetic_energy_and_motion": "Bi 82%"}, {"frequency_cm-1": 66, "symmetry": "B1", "area_percent_of_strongest": 7, "kinetic_energy_and_motion": "O 67%, Bi 21%; stretches Bi–O"}, {"frequency_cm-1": 69, "symmetry": "A2", "area_percent_of_strongest": 11, "kinetic_energy_and_motion": "Bi 99%"}, {"frequency_cm-1": 76, "symmetry": "A1", "area_percent_of_strongest": 15, "kinetic_energy_and_motion": "O 81%; turns CrO₄ groups"}, {"frequency_cm-1": 82, "symmetry": "B1", "area_percent_of_strongest": 4, "kinetic_energy_and_motion": "O 46%, Bi 35%, Cr 19%"}, {"frequency_cm-1": 82, "symmetry": "A1", "area_percent_of_strongest": 7, "kinetic_energy_and_motion": "O 51%, Cr 25%, Bi 24%; shifts CrO₄ groups"}, {"frequency_cm-1": 86, "symmetry": "B2", "area_percent_of_strongest": 2, "kinetic_energy_and_motion": "O 57%, Cr 25%, Bi 18%"}, {"frequency_cm-1": 90, "symmetry": "A2", "area_percent_of_strongest": "<1", "kinetic_energy_and_motion": "Bi 98%"}, {"frequency_cm-1": 108, "symmetry": "B2", "area_percent_of_strongest": 6, "kinetic_energy_and_motion": "O 55%, Cr 24%, Bi 20%; shifts CrO₄ groups"}, {"frequency_cm-1": 109, "symmetry": "A2", "area_percent_of_strongest": 4, "kinetic_energy_and_motion": "O 48%, Cr 44%; shifts CrO₄ groups"}, {"frequency_cm-1": 124, "symmetry": "A1", "area_percent_of_strongest": 17, "kinetic_energy_and_motion": "Bi 63%, O 37%"}, {"frequency_cm-1": 134, "symmetry": "B1", "area_percent_of_strongest": 3, "kinetic_energy_and_motion": "O 61%, Bi 37%"}, {"frequency_cm-1": 143, "symmetry": "B2", "area_percent_of_strongest": "<1", "kinetic_energy_and_motion": "Bi 90%"}, {"frequency_cm-1": 148, "symmetry": "B1", "area_percent_of_strongest": "<1", "kinetic_energy_and_motion": "Bi 77%, O 22%"}, {"frequency_cm-1": 149, "symmetry": "B2", "area_percent_of_strongest": 1, "kinetic_energy_and_motion": "O 79%, Cr 19%; turns CrO₄ groups"}, {"frequency_cm-1": 190, "symmetry": "A1", "area_percent_of_strongest": 27, "kinetic_energy_and_motion": "O 50%, Bi 49%"}, {"frequency_cm-1": 192, "symmetry": "B1", "area_percent_of_strongest": 10, "kinetic_energy_and_motion": "O 54%, Cr 45%; shifts CrO₄ groups"}, {"frequency_cm-1": 221, "symmetry": "B2", "area_percent_of_strongest": "<1", "kinetic_energy_and_motion": "O 88%; stretches Bi–O"}, {"frequency_cm-1": 227, "symmetry": "B1", "area_percent_of_strongest": 1, "kinetic_energy_and_motion": "O 88%; stretches Bi–O"}, {"frequency_cm-1": 240, "symmetry": "A2", "area_percent_of_strongest": 2, "kinetic_energy_and_motion": "O 89%"}, {"frequency_cm-1": 247, "symmetry": "B2", "area_percent_of_strongest": 5, "kinetic_energy_and_motion": "O 90%; turns CrO₄ groups"}, {"frequency_cm-1": 262, "symmetry": "A2", "area_percent_of_strongest": 3, "kinetic_energy_and_motion": "O 97%"}, {"frequency_cm-1": 268, "symmetry": "A1", "area_percent_of_strongest": 1, "kinetic_energy_and_motion": "O 95%; stretches Bi–O"}, {"frequency_cm-1": 312, "symmetry": "A1", "area_percent_of_strongest": 25, "kinetic_energy_and_motion": "O 99%; stretches Bi–O"}, {"frequency_cm-1": 328, "symmetry": "B2", "area_percent_of_strongest": 7, "kinetic_energy_and_motion": "O 95%"}, {"frequency_cm-1": 332, "symmetry": "A2", "area_percent_of_strongest": 5, "kinetic_energy_and_motion": "O 98%; bends CrO₄ groups"}, {"frequency_cm-1": 338, "symmetry": "A1", "area_percent_of_strongest": 17, "kinetic_energy_and_motion": "O 97%; stretches Bi–O"}, {"frequency_cm-1": 342, "symmetry": "A2", "area_percent_of_strongest": "<1", "kinetic_energy_and_motion": "O 100%; bends CrO₄ groups"}, {"frequency_cm-1": 363, "symmetry": "B1", "area_percent_of_strongest": "<1", "kinetic_energy_and_motion": "O 81%, Cr 19%; bends CrO₄ groups"}, {"frequency_cm-1": 372, "symmetry": "B1", "area_percent_of_strongest": 1, "kinetic_energy_and_motion": "O 94%; stretches Bi–O"}, {"frequency_cm-1": 373, "symmetry": "A2", "area_percent_of_strongest": 2, "kinetic_energy_and_motion": "O 98%; bends CrO₄ groups"}, {"frequency_cm-1": 373, "symmetry": "A1", "area_percent_of_strongest": 3, "kinetic_energy_and_motion": "O 82%, Cr 18%; bends CrO₄ groups"}, {"frequency_cm-1": 374, "symmetry": "B2", "area_percent_of_strongest": 3, "kinetic_energy_and_motion": "O 97%; stretches Bi–O"}, {"frequency_cm-1": 398, "symmetry": "B2", "area_percent_of_strongest": 3, "kinetic_energy_and_motion": "O 80%, Cr 20%; bends CrO₄ groups"}, {"frequency_cm-1": 400, "symmetry": "A2", "area_percent_of_strongest": 4, "kinetic_energy_and_motion": "O 99%; stretches Bi–O"}, {"frequency_cm-1": 439, "symmetry": "B2", "area_percent_of_strongest": 2, "kinetic_energy_and_motion": "O 93%; stretches Bi–O"}, {"frequency_cm-1": 443, "symmetry": "A1", "area_percent_of_strongest": 21, "kinetic_energy_and_motion": "O 100%; bends CrO₄ groups"}, {"frequency_cm-1": 466, "symmetry": "B1", "area_percent_of_strongest": "<1", "kinetic_energy_and_motion": "O 85%; bends CrO₄ groups"}, {"frequency_cm-1": 482, "symmetry": "B1", "area_percent_of_strongest": "<1", "kinetic_energy_and_motion": "O 99%; stretches Bi–O"}, {"frequency_cm-1": 486, "symmetry": "A2", "area_percent_of_strongest": "<1", "kinetic_energy_and_motion": "O 99%; stretches Bi–O"}, {"frequency_cm-1": 794, "symmetry": "B1", "area_percent_of_strongest": 5, "kinetic_energy_and_motion": "O 65%, Cr 35%; stretches Cr–O antisymmetrically"}, {"frequency_cm-1": 811, "symmetry": "A1", "area_percent_of_strongest": 39, "kinetic_energy_and_motion": "O 77%, Cr 23%; stretches Cr–O antisymmetrically"}, {"frequency_cm-1": 834, "symmetry": "A2", "area_percent_of_strongest": 14, "kinetic_energy_and_motion": "O 79%, Cr 21%; stretches Cr–O"}, {"frequency_cm-1": 838, "symmetry": "B2", "area_percent_of_strongest": 22, "kinetic_energy_and_motion": "O 62%, Cr 37%; stretches Cr–O antisymmetrically"}, {"frequency_cm-1": 884, "symmetry": "B1", "area_percent_of_strongest": 31, "kinetic_energy_and_motion": "O 67%, Cr 33%; stretches Cr–O antisymmetrically"}, {"frequency_cm-1": 888, "symmetry": "A1", "area_percent_of_strongest": 100, "kinetic_energy_and_motion": "O 91%; stretches Cr–O"}, {"frequency_cm-1": 918, "symmetry": "A2", "area_percent_of_strongest": 3, "kinetic_energy_and_motion": "O 84%, Cr 16%; stretches Cr–O"}, {"frequency_cm-1": 940, "symmetry": "B2", "area_percent_of_strongest": 2, "kinetic_energy_and_motion": "O 64%, Cr 36%; stretches Cr–O antisymmetrically"}], "optical_modes_by_where_symmetry_allows_them": {"Raman": "13A2", "Raman and infrared": "12A1 + 13B1 + 13B2"}, "mean_electronic_permittivity": 6.39}, "ground_state": {"method": "r²SCAN", "program": "dft", "energy_above_hull_meV_per_atom": 24, "magnetic_order": "none"}, "notes_on_the_results": {"notes": ["Its lines under 50 cm⁻¹ aren't counted among the strongest, in the shares or in the efficiencies. They lie close to the laser's own line, and their areas go nearly as the inverse square of an unsure frequency. As calculated, and in percent of the strongest line above 50 cm⁻¹, those areas are 27 at 39, 9 at 44 and under 1 at 47 cm⁻¹.", "In the vibration at 888 cm⁻¹, with the largest move of an atom taken as 0.1 Å, the first-order changes of length include +0.02 to +0.11 Å for Cr–O (1.63 to 1.67 Å long, and changing most at 1.63) and −0.06 to 0.00 Å for Bi–O (2.28 to 2.73 Å long, and changing most at 2.73).", "For the three strongest lines above 50 cm⁻¹, the sites with at least 15% of the kinetic energy are: O2 (81%) in the A1 line at 888 cm⁻¹; O1 (74%) and Cr (23%) in the A1 line at 811 cm⁻¹; O2 (66%) and Cr (33%) in the B1 line at 884 cm⁻¹. An element's sites are numbered in the structure's order.", "With a least direct gap of only 1.95 eV in r²SCAN, the Raman strengths are rough, and in our test a gap of 1.2 eV gave ZnO the wrong strongest line. They grow fast as a gap narrows, so any error in the gap shows in them, and a laser of 2.33 eV that is near the real gap, or above it, gives other strengths, by resonance.", "Polar modes are given at their transverse frequencies, with only the Raman area that is scattered within about 15 cm⁻¹ of those. Their longitudinal and oblique waves scatter at other frequencies, up to 993 cm⁻¹, and are left out of the lines, the total and the shares."]}, "run_times": {"this_property": ["r²SCAN DFPT Γ-point phonons, permittivity and Born charges with their ground state (18 atoms, 75 k-points, further k-points of its own for the field's response): 87 s on 16 vCPUs (Intel Xeon).", "r²SCAN DFPT Γ-point phonons with their ground state (18 atoms, 240 k-points): 3.0 min on 16 vCPUs (Intel Xeon).", "r²SCAN DFPT Raman tensors and χ⁽²⁾ with their ground state (18 atoms, 4×4×4 k-mesh, further k-points of its own for the field's response): 4.2 min on 16 vCPUs (Intel Xeon).", "Together these used 2.3 vCPU-hours."]}}